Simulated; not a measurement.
{"film": "amorphous In–Ga oxide (In:Ga = 1:2)", "defect": "an oxygen vacancy", "series": "Oxygen vacancies in amorphous In–Ga oxide (In:Ga = 1:2), from site to site", "method": "Plane-wave PAW DFT in our DFT code, at the one k-point (¼, ¼, ¼) and at the film's own fixed lattice. r²SCAN found the structures, with the middle of a smooth cutoff at 330 eV in the searches and then at 540 eV. HSE06, DD-PBE0 and HISS are single points at those structures, at 510 eV. DD-PBE0 has 1/ε∞ = 0.284 of exact exchange, by the film's calculated ε∞, and HISS is a double range-separated hybrid. An even number of electrons was relaxed without spin, and then tested for a lower magnetic state in r²SCAN, but in the hybrids only at saddles with a narrow gap. \"HSE06, relaxed\" is no single point, but has each structure converged again in HSE06. At each charge DFT relaxed starting structures about the site, and for a full shell that stayed there a learned potential proposed more. The lowest form at the site was taken, which needn't be the lowest in the cell. Where hops were searched, it then settled, step by step, into any lower minimum that it reaches with its electrons kept, either over less than 0.2 eV or, if that minimum is no hop away, by a way no higher than its lowest hop. Values are for the settled form unless they say otherwise. A vacancy lies at that O site of the perfect film which is left over when all O are matched to those by the least movement, so it can move while trapped electrons stay on some of the same metals. An ionised one often settles at another site, and its main level then includes that move. Annealing, which wasn't done, would let an ionised one find lower sites and the glass close up further about it, and so raise its levels. A hop moves an O or H by over 1.5 Å to another site, or changes what an H is bonded to. It keeps any trapped electrons at every minimum and saddle on its way, and in r²SCAN has a barrier back of at least 0.15 eV. Its barrier is r²SCAN's highest saddle over the start, with no zero-point energy or correction for images. Where it has several, those within 0.1 eV of that one were tested too, and some lower ones, as where its prefactor is large. Its rate adds the waiting time over any of them that lengthens the wait by a quarter or more in some method. An untested one may still be the slowest. A rate is along that one way, and counts no time in any minimum but the start. A hop's end may fall further. A single hop may be undone, so these aren't the activation energies of diffusion. Climbing-image nudged elastic bands (NEBs) ran towards the likeliest neighbouring minima. A saddle was sought at each hump, and any that converged was relaxed down both sides, until saddles, or NEBs with no hump, joined the two ends, or a few rounds had run. The lowest hops found are given, with each sort of end in turn. Rates are from harmonic transition-state theory with quantum modes and no thermal expansion, times Skodje and Truhlar's tunnelling factor for a parabolic barrier. A prefactor is one saddle's rate divided by exp(−barrier/kT), so it includes the zero-point energy, which the barrier leaves out. Every method's rate has r²SCAN's prefactor, in which any other mode within 15 cm⁻¹ of zero counts as 15. The modes are the whole cell's, at the lower cutoff. Structures and charges are r²SCAN's. In, Ga and Zn count as bonded to O within 2.65, 2.35 and 2.5 Å, and to H within 2.45, 2.2 and 2.25. A bond to O is broken or made if it passes that by 0.15 Å on both sides. Coordinates are in Å from the O, the vacant site, the H or the middle of two H.", "film's_making": "The film is modelled by 8 cubic, periodic and stoichiometric cells of 180 atoms, with no surface and no hydrogen of their own. A learned potential cooled each from a melt, at 10 K/ps from 1,900 to 700 K, at no pressure. r²SCAN relaxed the cells to zero pressure, though a cube keeps a shear stress of about 1 GPa, and aged them: it put a vacancy (neutral, and +2) or a proton at each O, or a hydride beside each metal atom, relaxed, undid that and relaxed again, and kept any form that was over 0.04 eV lower with no O–O or metal–metal bond. A wider search can still find lower ones. A sputtered or ALD film isn't made so, and its structure may differ.", "known_errors": "At 34 sites r²SCAN's search was repeated with twice the effort and another seed. Of their 50 lowest barriers, 37 stayed within 0.05 eV. The rest moved by a median of 24%, and three several-fold, mostly as the defect began in another form. At the full cutoff and with opposite finite differences, 12 hops' r²SCAN prefactors moved by 0.08 of a decade (root mean square; 20%), but the harmonic approximation itself wasn't tested. Converged again in cells eight times as large, in r²SCAN at the lower cutoff, 61 barriers moved by 0.10 eV (root mean square; 12% of their mean), and most where the defect rearranges the film widely. Nine more had saddles whose filled level lay over r²SCAN's conduction edge or within 0.3 eV of it, and at least four of those ionised. Even with their electrons kept at the defect, the nine fell by 25% on average (17% in HSE06 at those structures), and two by over 75%. At the same structures, 31 r²SCAN barriers differed in VASP by 0.05 eV (root mean square; 6%). Against the RPA at the same structures, 36 barriers of defects with H were on average 12% lower in r²SCAN, and 7 to 8% in HSE06 and DD-PBE0, while HISS's scattered by 12%. For 24 of bare vacancies, the root mean square difference was 5% in HSE06 and DD-PBE0, 10% in r²SCAN and 14% in HISS. ", "lab_check": "We found no measured barrier or rate that is known to be this defect's, so these values are unchecked. Models of films' anneals and transistors' drift that were built on like calculations have missed their tests against measurements.", "cell": {"atoms": "In24 Ga48 O108", "side_Å": 13.1, "film's_density_g/cm³": 5.82}, "site": "cell 4, site 120 (Ga3), an O that was chosen at random, apart from its cell's others", "charges": [{"charge": "+2", "start": {"vacant_O_site_in_the_perfect_film": {"its_metals_(and_how_many_O_each_has)": "Ga at 1.87 Å (4 O), Ga at 1.88 Å (4 O), Ga at 2.04 Å (6 O)", "Bader_charge_e": -1.31, "electron's_potential_energy_over_the_mean_at_O_eV": -0.26}}, "search": "14 relaxations at neighbouring places, 27 NEBs and 24 saddles", "hops": [{"hop": "the vacancy moves", "saddles_on_the_way": 2, "film's_change": {"furthest_move": "O by 2.05 Å", "move_over_0.5_Å": "17 O, 5 Ga and 2 In", "bonds_broken": "3 In–O and 7 Ga–O", "bonds_made": "5 In–O and 4 Ga–O"}, "saddle": {"its_unstable_mode_moves_most": "O", "moving_O's_metals": "Ga at 1.79 Å (4 O), Ga at 1.81 Å (4 O)", "atoms_within_3.5_Å_of_the_moving_O_xyz": "O 0.00 0.00 0.00; Ga 0.58 1.51 -0.76; Ga -0.89 -1.51 0.44; Ga 2.13 -1.05 0.90; O 0.71 -2.34 0.91; O -0.12 2.80 0.33; O -1.53 -2.11 -1.23; O -0.62 -0.23 2.81; O 2.35 1.34 -1.08; O -0.17 1.92 -2.51; O 2.23 0.23 2.23; Ga -1.56 2.32 1.59; O 2.97 -1.34 -0.72; In 2.37 -0.27 -2.46; O -2.27 -2.06 1.57", "imaginary_wavenumber_cm⁻¹": 139}, "end": {"metals_about_the_emptied_site": "In2Ga"}, "end_over_the_start_eV": {"r²SCAN": -0.91, "HSE06": -0.75, "DD-PBE0": -0.71, "HISS": -0.66, "HSE06, relaxed": -0.76}, "barrier_eV": {"r²SCAN": 0.78, "HSE06": 0.96, "DD-PBE0": 1.0, "HISS": 1.04, "HSE06, relaxed": 0.94}, "barrier's_range_across_methods": {"eV": 0.26, "percent_of_their_mean": 28}, "zero-point_change_eV": -0.09, "other_saddles_that_slow_it": [{"over_r²SCAN's_highest_eV": {"r²SCAN": -0.02, "HSE06": -0.07, "DD-PBE0": -0.07, "HISS": -0.08}, "imaginary_wavenumber_cm⁻¹": 46, "zero-point_change_eV": -0.07, "prefactor_THz": {"100 °C": 1300.0, "250 °C": 1100.0, "400 °C": 1100.0}}], "rates": {"100 °C": {"prefactor_THz": 6200.0, "log10_of_the_rate_per_second": {"r²SCAN": 4.7, "HSE06": 2.6, "DD-PBE0": 2.2, "HISS": 1.5, "HSE06, relaxed": 2.9}, "range_in_decades": 3.1}, "250 °C": {"prefactor_THz": 5400.0, "log10_of_the_rate_per_second": {"r²SCAN": 7.6, "HSE06": 6.2, "DD-PBE0": 5.9, "HISS": 5.4, "HSE06, relaxed": 6.4}, "range_in_decades": 2.2}, "400 °C": {"prefactor_THz": 5100.0, "log10_of_the_rate_per_second": {"r²SCAN": 9.2, "HSE06": 8.1, "DD-PBE0": 7.9, "HISS": 7.5, "HSE06, relaxed": 8.3}, "range_in_decades": 1.7}}, "notes": ["Its prefactor is unusually large, as the modes are much softer at the saddle. The harmonic rate may be too high.", "Its rates count the other saddle given too, while the barrier and the prefactor beside them are those of r²SCAN's highest alone. A height over it is from single points at both saddles, as the search left them, with spin tested only at a narrow gap. Relaxed HSE06 takes HSE06's."]}, {"hop": "the vacancy moves", "saddles_on_the_way": 4, "film's_change": {"furthest_move": "O by 2.93 Å", "move_over_0.5_Å": "10 O, 2 Ga and 2 In", "bonds_broken": "4 In–O and 7 Ga–O", "bonds_made": "4 In–O and 5 Ga–O"}, "saddle": {"its_unstable_mode_moves_most": "Ga", "moving_O's_metals": "Ga at 1.90 Å (4 O), Ga at 1.93 Å (5 O), In at 2.53 Å (6 O)", "atoms_within_3.5_Å_of_the_moving_O_xyz": "O 0.00 0.00 0.00; Ga 0.89 -0.67 1.54; Ga -1.81 -0.19 0.65; In -0.44 1.98 -1.51; O -0.85 -0.99 2.18; O -0.54 0.31 -2.72; O -2.40 1.05 -1.04; Ga 0.69 -0.99 -2.61; O 2.84 0.52 0.03; O -2.56 -1.45 -0.52; O 1.55 0.67 2.57; Ga -2.22 -0.46 -2.11; O -0.34 3.45 -0.10", "imaginary_wavenumber_cm⁻¹": 84}, "end": {"metals_about_the_emptied_site": "In2Ga2"}, "end_over_the_start_eV": {"r²SCAN": 0.0, "HSE06": 0.08, "DD-PBE0": 0.11, "HISS": 0.18}, "barrier_eV": {"r²SCAN": 1.14, "HSE06": 1.26, "DD-PBE0": 1.28, "HISS": 1.3, "HSE06, relaxed": 1.27}, "barrier's_range_across_methods": {"eV": 0.16, "percent_of_their_mean": 13}, "zero-point_change_eV": -0.07, "rates": {"100 °C": {"prefactor_THz": 2000.0, "log10_of_the_rate_per_second": {"r²SCAN": -0.1, "HSE06": -1.7, "DD-PBE0": -2.0, "HISS": -2.3, "HSE06, relaxed": -1.8}, "range_in_decades": 2.2}, "250 °C": {"prefactor_THz": 2000.0, "log10_of_the_rate_per_second": {"r²SCAN": 4.3, "HSE06": 3.2, "DD-PBE0": 2.9, "HISS": 2.7, "HSE06, relaxed": 3.1}, "range_in_decades": 1.6}, "400 °C": {"prefactor_THz": 1900.0, "log10_of_the_rate_per_second": {"r²SCAN": 6.8, "HSE06": 5.9, "DD-PBE0": 5.7, "HISS": 5.5, "HSE06, relaxed": 5.8}, "range_in_decades": 1.2}}, "notes": ["At the end, relaxing in HSE06 led to another structure, with a move of 0.6 Å, so that has no value.", "Its prefactor is unusually large, as the modes are much softer at the saddle. The harmonic rate may be too high, or another of its saddles may limit it."]}, {"hop": "the vacancy moves", "saddles_on_the_way": 1, "at_the_highest": "a rearrangement on the way", "film's_change": {"furthest_move": "O by 1.66 Å", "move_over_0.5_Å": "4 O, 2 Ga and 1 In", "bonds_broken": "2 In–O and 4 Ga–O", "bonds_made": "3 Ga–O"}, "saddle": {"its_unstable_mode_moves_most": "O", "moving_O's_metals": "Ga at 1.81 Å (4 O), Ga at 1.82 Å (4 O)", "atoms_within_3.5_Å_of_the_moving_O_xyz": "O 0.00 0.00 0.00; Ga 1.46 -0.58 -0.90; Ga -0.67 -0.34 1.66; O 0.65 -0.10 -2.60; Ga -1.08 -0.45 -2.51; O 1.34 -2.38 -0.49; O -2.16 1.75 0.62; O 0.00 0.91 2.79; O 0.19 -1.89 2.49; O -2.49 -0.47 2.09; O 0.66 3.12 0.90; In 1.81 1.73 2.18; O -2.30 0.81 -2.30", "imaginary_wavenumber_cm⁻¹": 113}, "end": {"metals_about_the_emptied_site": "In2Ga"}, "end_over_the_start_eV": {"r²SCAN": 0.8, "HSE06": 0.8, "DD-PBE0": 0.83, "HISS": 0.89, "HSE06, relaxed": 0.78}, "barrier_eV": {"r²SCAN": 1.19, "HSE06": 1.23, "DD-PBE0": 1.26, "HISS": 1.31, "HSE06, relaxed": 1.2}, "barrier's_range_across_methods": {"eV": 0.12, "percent_of_their_mean": 10}, "zero-point_change_eV": -0.05, "rates": {"100 °C": {"prefactor_THz": 440.0, "log10_of_the_rate_per_second": {"r²SCAN": -1.4, "HSE06": -2.0, "DD-PBE0": -2.3, "HISS": -3.1, "HSE06, relaxed": -1.5}, "range_in_decades": 1.7}, "250 °C": {"prefactor_THz": 420.0, "log10_of_the_rate_per_second": {"r²SCAN": 3.2, "HSE06": 2.8, "DD-PBE0": 2.5, "HISS": 2.0, "HSE06, relaxed": 3.1}, "range_in_decades": 1.2}, "400 °C": {"prefactor_THz": 410.0, "log10_of_the_rate_per_second": {"r²SCAN": 5.7, "HSE06": 5.4, "DD-PBE0": 5.2, "HISS": 4.8, "HSE06, relaxed": 5.7}, "range_in_decades": 0.9}}}]}, {"charge": "0", "start": {"vacant_O_site_in_the_perfect_film": {"its_metals_(and_how_many_O_each_has)": "Ga at 1.87 Å (4 O), Ga at 1.88 Å (4 O), Ga at 2.04 Å (6 O)", "Bader_charge_e": -1.31, "electron's_potential_energy_over_the_mean_at_O_eV": -0.26}, "trapped_electrons": {"of_the_highest_filled_level": "Ga with 3 O has 20% (and gains 0.61 e), Ga with 3 O has 20% (and gains 0.61 e)", "closest_of_those_metals": "Ga–Ga at 2.67 Å, against 3.31 in the perfect film"}}, "search": "15 relaxations at neighbouring places, 13 NEBs and 14 saddles", "ionising": "It can give electrons to the conduction band. In r²SCAN the lowest such way found has its top 0.53 eV over the start. That is only an upper bound, and has no rate, since the band lies well over its true edge at this k-point.", "hops": "None with a converged saddle and its electrons trapped all the way was found within about 3.5 eV, which doesn't show that there is none."}], "note_on_the_runs": "A run of rough relaxations has up to four, with the time of all and the steps of the longest.", "run_times": ["rough r²SCAN relaxations of a search, in our DFT code, 8 runs (179 atoms): 174 to 466 s each on 8 vCPUs (AMD EPYC).", "rough r²SCAN bands, with their saddles and descents, in our DFT code, 40 runs (179 atoms): 83 to 2,469 s each on 8 vCPUs (AMD EPYC, Intel Xeon).", "r²SCAN saddle search and single point, in our DFT code, 4 runs (179 atoms): 211 to 686 s each on 8 vCPUs (AMD EPYC, Intel Xeon).", "single points in HSE06, DD-PBE0, HISS, with the search for lower states, in our DFT code, 6 runs (179 atoms): 715 to 3,111 s each on 16 vCPUs (AMD EPYC, Intel Xeon).", "HSE06 saddle search and single point, in our DFT code, 3 runs (179 atoms): 1,229 to 4,638 s each on 16 vCPUs (AMD EPYC, Intel Xeon).", "r²SCAN relaxation and single point, in our DFT code, 3 runs (179 atoms): 167 to 480 s each on 8 vCPUs (AMD EPYC, Intel Xeon).", "HSE06 relaxation and single point, in our DFT code, 3 runs (179 atoms): 479 to 1,299 s each on 16 vCPUs (AMD EPYC, Intel Xeon).", "the whole cell's rough r²SCAN force constants, by finite differences, in our DFT code, 4 runs (179 atoms): 12,398 to 25,076 s each on 4 vCPUs (AMD EPYC, Intel Xeon).", "the whole cell's rough r²SCAN force constants, by finite differences, in our DFT code, 2 runs (179 atoms): 3,581 to 4,855 s each on 16 vCPUs (AMD EPYC, Intel Xeon).", "single points in r²SCAN, HSE06, DD-PBE0, HISS, with the search for lower states, in our DFT code, 5 runs (179 atoms): 40 to 56 s each on one H100.", "the whole cell's rough r²SCAN force constants, by finite differences, in our DFT code (179 atoms): 246 s on one H100."]}